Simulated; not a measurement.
{"formula": "Ti5Ge2Bi", "space_group": "I4/mcm", "property": "Bader charges", "method": {"name": "r²SCAN, with Bader's analysis of the density", "program": "our DFT code", "known_error": "In our tests on over 100 crystals, our DFT code's and VASP's mean charges of an element differed by 0.01 e in the median, and by about 0.3 e at most, in perchlorates, where our DFT code's match a calculation with all the electrons."}, "notes": ["Sites are numbered by element in the order of the structure's list, and are given only where an element's atoms differ by 0.05 e or more.", "A Bader charge is not an oxidation state: in a salt it's usually smaller, and in an alloy it also counts how the atoms share the space.", "Our own script averages the atoms' charges, and gives any maximum of the density on a bond between two like atoms of a non-metal or metalloid to those atoms.", "Electrons between the atoms, as in an electride, count as an atom's unless the density has a maximum there.", "The values leave out spin–orbit coupling."], "structure": {"cell": {"a": 6.757, "c": 12.147}, "sites": [["Ti", "4c", 0, 0, 0], ["Ti", "16l", 0.1573, 0.6573, 0.145], ["Ge", "8h", 0.3592, 0.8592, 0], ["Bi", "4a", 0, 0, 0.25]], "relaxed_in": "r²SCAN", "starting_structure": "a guess, made by putting other elements into a known structure and scaling its cell"}, "values": {"mean_charges_e": {"Ti": 1.01, "Ge": -1.68, "Bi": -1.69}, "charges_of_unlike_sites_e": {"Ti1": 1.08, "Ti2": 0.99}, "mean_basin_volumes_Å3": {"Ti": 12.9, "Ge": 22.0, "Bi": 30.2}}, "ground_state": {"method": "r²SCAN", "program": "our DFT code", "energy_above_hull_meV_per_atom": 45, "magnetic_order": "none"}, "run_times": {"this_property": ["Our DFT code, r²SCAN single point with Bader charges (16 atoms, 392 k-points): 13 s on 16 vCPUs (AMD EPYC)."]}}